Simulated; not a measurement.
{"material": "Fm-3m TbAs(100) on P-43m Cu₃NbSe₄(100)", "family": "metals on semiconductors and insulators", "design": {"substrate": "Cu3NbSe4", "film": "TbAs", "fit": 1}, "method": "One abrupt interface between two stoichiometric slabs in vacuum, at 0 K, with the film strained to the substrate. Indices are on the axes of each space group's standard setting. Each crystal was relaxed beforehand in r²SCAN+rVV10 in VASP. The learned potential PET-MAD ranked its faces and endings, and with D3 chose the arrangement, and but for magnetic metals and some other magnets set the film's thinning and inner displacements and each slab's far face, which DFT holds as they are. r²SCAN+rVV10 in our DFT code (PAW, 480 eV, dipole correction) relaxed up to 6 Å on each side of the interface, and the same atoms of each slab alone, for up to three pairs of endings. The values are those of the pair with the highest work of separation less the cost of its two cuts, which is the potential's less what the bare slabs gain in DFT. That pair's bare substrate is then looked up in a table, made once beforehand, of the slabs that this library's calculations relaxed for the same cut of that face. The lowest in the same cell and on the same k-mesh is taken, unless one on another mesh, or in a smaller cell that tiles this one, is clearly lower. Any with more paired anions is passed over. The table's slab is run as it stands, in this cell and on this k-mesh, and here it's 0.21 J/m² lower than the search's own. So the work of separation, the substrate's bare levels and the dipole are that slab's. The bare film is the search's own, and may not be its lowest. The field that carries the joined cell's band edges to the interface is still fitted with the search's own slab. Band edges are those of the unstrained bulk crystals in HSE06, plus any spin–orbit shift, lined up by the atoms' potentials in each slab's middle, and followed to the interface along any field there. The spin–orbit shifts of Cu₃NbSe₄ are from r²SCAN in VASP.", "check_against_measurements": {"summary": "The barriers were compared with published measurements on 249 pairs, whatever face was measured and with a pair's two barriers related by its measured gap, and were 0.45 eV off for electrons and 0.53 for holes (root mean square), with the largest misses on wide gaps. Their differences between two substrates under one metal beat predicting none, though for electrons only narrowly without the gaps of over 5 eV, but those between two metals on one substrate didn't: they were 0.44 eV off against 0.38, though 70% of those measured at 0.2 eV or more had the right sign. The works were compared with those of 62 pairs, mostly from liquid drops on ceramics or glass and then raised by 28% (the median by which the solid metals' calculated surface energies exceed their liquids' measured surface tensions), and were 0.76 J/m² too high on average, most of all on nitrides, SiC and diamond, and their differences were worse than predicting none (1.04 against 0.54 J/m²). The dipole is unchecked. Where two metals' barriers were calculated to differ by 0.65 eV or more, the measured difference was typically a third of that, so a ranking of metals is the calculation's, and may not hold in real contacts. The 25 electron barriers that were calculated at 0.6 eV or less, with 1.5 eV or more for holes, were 0.5 eV too low on average. About a fifth of the library was added after this comparison: most of its magnets, ordered alloys and semimetals, every crystal of over 24 atoms, and those with Pr, Nd or a noble gas. Eleven electron barriers with those metals, seven of them Cr's, were then 0.77 eV off, or 0.43 without Cr on BN, which was 2.2 eV too low. Three more were stopped unfinished.", "properties": {"electron barrier": {"bar": "missed, with an error in a change of substrate of 0.63 eV, against a bar of 0.40 and 1.31 for predicting no change", "least_change_taken_as_resolved": "0.65 eV"}, "hole barrier": {"bar": "missed, with an error in a change of substrate of 0.80 eV, against a bar of 0.40 and 1.71 for predicting no change", "least_change_taken_as_resolved": "0.8 eV"}}, "failed": {"a barrier's change between two metals on one substrate": "an error of 0.44 eV, against a bar of 0.40 and 0.38 for predicting no change", "work of separation": "an error in a change of 1.04 J/m², against a bar of 0.45 and 0.54 for predicting no change"}}, "known_limit": "Against measurements of liquid metals on crystals with a gap, this method's works of separation did worse than predicting no change. They are those of ideal, clean faces, and can be many times the measured ones, above all on diamond, SiC and nitrides. Where our DFT code holds a lanthanide's 4f shell in the core, it uses pslibrary's PAW files with an added f projector. That projector was set by agreement with VASP, so a repeat in VASP isn't wholly independent.", "warnings": ["The 4f electrons of Tb are held in the core, as for a trivalent atom, by pslibrary's PAW files with an added f projector that was set by agreement with VASP.", "Nothing tests how far the two crystals would react in time, or whether this interface could be grown. Other faces, endings or oxygen contents can give very different values."], "caution": "Some of these results are doubtful; see the notes after them.", "substrate": {"formula": "Cu3NbSe4", "space_group": "P-43m", "lattice_lengths_A": [5.622, 5.622, 5.622], "face": "(100)", "cells_in_the_ending": 2, "outer_planes_before_relaxing": "Cu, Se₄ at 1.4 Å, Cu₄Nb₂ at 2.8 Å", "on_the_relaxed_bare_face": "each element's outermost atom lies at a depth of 0.0 Å for Se, 1.4 Å for Cu and 1.4 Å for Nb", "hse06_gap_eV": 2.15, "r2scan_rvv10_gap_without_spin_orbit_coupling_eV": 1.51, "spin_orbit_coupling_included": true, "bare_ionisation_energy_eV": 6.2, "bare_electron_affinity_eV": 4.06}, "film": {"formula": "TbAs", "space_group": "Fm-3m", "lattice_lengths_A": [5.824, 5.824, 5.824], "face": "(100)", "cells_in_the_ending": 1, "outer_planes_before_relaxing": "TbAs, TbAs at 2.9 Å", "on_the_relaxed_bare_face": "each element's outermost atom lies at a depth of 0.0 Å for As and 0.2 Å for Tb", "note": "The lattice lengths are the unstrained crystal's, and the bare levels the strained film's.", "bare_work_function_eV": 3.98}, "fit": "4 cells of TbAs(100) on 2 of Cu₃NbSe₄(100), with [01-1] along [011], in 63.2 Å² and 96 atoms; the film is strained by −3.5% and −3.5% in the plane and +1.0% along its normal", "values": {"electron_barrier_eV": 0.58, "hole_barrier_eV": 1.56, "work_of_separation_J_per_m2": 0.85, "shortest_distance_across_A": 2.54, "interface_dipole_eV": -0.66}, "standard_errors": {}, "definitions": {"electron_barrier_eV": "The substrate's conduction edge less the Fermi level.", "hole_barrier_eV": "The Fermi level less the substrate's valence edge.", "work_of_separation_J_per_m2": "The energy to part the interface into two relaxed slabs, with the film still strained.", "shortest_distance_across_A": "The shortest distance between an atom of the substrate and one of the film.", "interface_dipole_eV": "How far joining raises the film's levels against the substrate's, from where a common vacuum level puts them."}, "search": ["the learned potential PET-MAD, with D3's dispersion, relaxed 32 placings, and has a work of separation of 1.16 J/m² for this one, against its own bare slabs", "Cu₃NbSe₄(100) is made neutral by a partly filled outer plane, and ends, before relaxing and in 2 cells of its face, in Cu, Se₄ at 1.4 Å, Cu₄Nb₂ at 2.8 Å", "TbAs ends, before relaxing and in one cell of its face, in TbAs, TbAs at 2.9 Å", "the potential has no spin, and was given Y in place of Tb"], "other_endings": [], "bonding": "shortest distance across 2.54 Å (As–Cu, the film's atom first); contacts within 1.17 times their covalent radii and 0.7 Å of both atoms' shortest: As–Cu 3.2 per nm² at 2.54 Å, Tb–Cu 3.2 per nm² at 2.82 Å, Tb–Se 6.3 per nm² at 3.05–3.27 Å", "structure": {"cell_A": [[5.622, 5.622, 0.0], [-5.622, 5.622, 0.0], [0.0, 0.0, 46.08]], "symbols": "Cu Se Se Se Se Cu Cu Nb Cu Cu Nb Se Se Se Se Cu Cu Se Se Se Se Cu Cu Nb Cu Cu Nb Se Se Se Se Cu Cu Se Se Se Se Cu Cu Nb Cu Cu Nb Se Se Se Se Cu Cu Se Se Se Se Cu Cu Nb Cu Cu Nb Se Se Se Se Cu Tb As Tb As Tb As Tb As Tb As Tb As Tb As Tb As Tb As Tb As Tb As Tb As Tb As Tb As Tb As Tb As", "substrate_atoms": 64, "positions_from_the_learned_potential_A": [[2.8, 2.81, 6.73], [-1.38, 9.87, 7.87], [1.37, 1.38, 7.87], [-1.38, 4.24, 7.85], [1.38, 7.0, 7.84], [0.01, 8.38, 9.27], [2.76, 5.63, 9.27], [2.81, 2.81, 9.32], [-0.01, 2.86, 9.27], [-2.77, 5.61, 9.27], [2.81, 8.43, 9.18], [1.39, 4.22, 10.7], [-1.4, 7.01, 10.7], [1.41, 9.83, 10.64], [4.21, 7.03, 10.64], [2.81, 2.81, 12.06], [2.81, 8.43, 12.06], [-1.4, 9.85, 13.46], [1.4, 1.4, 13.46], [-1.4, 4.23, 13.46], [1.4, 7.02, 13.46], [0.0, 8.43, 14.87], [2.81, 5.62, 14.87], [2.81, 2.81, 14.87], [0.0, 2.81, 14.87], [-2.81, 5.62, 14.87], [2.81, 8.43, 14.87], [1.4, 4.23, 16.29], [-1.4, 7.02, 16.29], [-4.23, 4.23, 16.29], [-1.4, 1.4, 16.29], [2.81, 2.81, 17.68], [2.81, 8.43, 17.68], [-1.4, 9.85, 19.08], [1.4, 1.4, 19.08], [-1.4, 4.23, 19.08], [1.4, 7.02, 19.08], [0.0, 8.43, 20.49], [2.81, 5.62, 20.49], [2.81, 2.81, 20.49], [0.0, 2.81, 20.49], [-2.81, 5.62, 20.49], [2.81, 8.43, 20.49], [1.4, 4.23, 21.91], [-1.4, 7.02, 21.91], [-4.23, 4.23, 21.91], [-1.4, 1.4, 21.91], [-2.81, 8.44, 23.32], [-2.81, 2.82, 23.27], [-1.41, 9.83, 24.73], [-4.2, 7.04, 24.73], [-1.39, 4.23, 24.64], [1.4, 7.02, 24.64], [0.01, 8.4, 26.07], [2.79, 5.63, 26.06], [-2.8, 8.43, 26.19], [0.0, 2.84, 26.07], [-2.78, 5.62, 26.06], [-2.8, 2.81, 26.04], [1.33, 4.3, 27.46], [-1.33, 6.95, 27.46], [-4.24, 4.24, 27.46], [-1.37, 1.38, 27.46], [-2.8, 2.82, 28.76], [1.41, 7.02, 39.18], [-1.4, 7.02, 39.35], [-1.39, 7.02, 36.36], [1.42, 7.02, 36.34], [1.42, 7.03, 33.39], [-4.21, 4.22, 33.49], [-1.4, 7.03, 30.41], [1.46, 7.07, 30.44], [-1.4, 4.21, 39.18], [-4.21, 4.21, 39.35], [-4.21, 4.21, 36.36], [-1.4, 4.21, 36.34], [-1.4, 4.21, 33.39], [-1.38, 7.01, 33.41], [-4.27, 4.28, 30.63], [-1.44, 4.17, 30.44], [-1.4, 9.83, 39.18], [1.42, 4.21, 39.35], [1.42, 4.21, 36.36], [-1.4, 9.83, 36.34], [-1.41, 9.82, 33.42], [-1.39, 1.4, 33.48], [1.42, 4.21, 30.41], [-1.42, 9.82, 30.54], [-4.21, 7.02, 39.18], [-1.4, 1.4, 39.35], [-1.39, 1.4, 36.36], [-4.21, 7.02, 36.34], [-4.19, 7.04, 33.42], [1.4, 4.23, 33.41], [-1.33, 1.34, 30.62], [-4.19, 7.05, 30.54]], "relaxed_positions_A": [[2.8, 2.81, 6.73], [-1.38, 9.87, 7.87], [1.37, 1.38, 7.87], [-1.38, 4.24, 7.85], [1.38, 7.0, 7.84], [0.01, 8.38, 9.27], [2.76, 5.63, 9.27], [2.81, 2.81, 9.32], [-0.01, 2.86, 9.27], [-2.77, 5.61, 9.27], [2.81, 8.43, 9.18], [1.39, 4.22, 10.7], [-1.4, 7.01, 10.7], [1.41, 9.83, 10.64], [4.21, 7.03, 10.64], [2.81, 2.81, 12.06], [2.81, 8.43, 12.06], [-1.4, 9.85, 13.46], [1.4, 1.4, 13.46], [-1.4, 4.23, 13.46], [1.4, 7.02, 13.46], [0.0, 8.43, 14.87], [2.81, 5.62, 14.87], [2.81, 2.81, 14.87], [0.0, 2.81, 14.87], [-2.81, 5.62, 14.87], [2.81, 8.43, 14.87], [1.4, 4.23, 16.29], [-1.4, 7.02, 16.29], [-4.23, 4.23, 16.29], [-1.4, 1.4, 16.29], [2.81, 2.81, 17.68], [2.81, 8.43, 17.68], [-1.4, 9.85, 19.08], [1.4, 1.4, 19.08], [-1.4, 4.23, 19.08], [1.4, 7.02, 19.08], [0.0, 8.43, 20.49], [2.81, 5.62, 20.49], [2.81, 2.81, 20.49], [0.0, 2.81, 20.49], [-2.81, 5.62, 20.49], [2.81, 8.43, 20.49], [1.4, 4.23, 21.91], [-1.4, 7.02, 21.91], [-4.23, 4.23, 21.91], [-1.4, 1.4, 21.91], [-2.81, 8.43, 23.33], [-2.81, 2.81, 23.27], [-1.41, 9.83, 24.72], [-4.21, 7.03, 24.72], [-1.39, 4.23, 24.63], [1.39, 7.01, 24.63], [0.0, 8.4, 26.07], [2.78, 5.62, 26.07], [-2.81, 8.43, 26.18], [-0.0, 2.85, 26.07], [-2.77, 5.62, 26.07], [-2.81, 2.81, 26.03], [1.34, 4.28, 27.46], [-1.34, 6.96, 27.46], [-4.23, 4.23, 27.46], [-1.39, 1.39, 27.46], [-2.81, 2.81, 28.8], [1.41, 7.03, 39.26], [-1.4, 7.03, 39.42], [-1.4, 7.03, 36.44], [1.41, 7.03, 36.41], [1.41, 7.03, 33.47], [-4.22, 4.22, 33.55], [-1.41, 7.03, 30.52], [1.44, 7.06, 30.43], [-1.4, 4.22, 39.26], [-4.21, 4.22, 39.42], [-4.21, 4.22, 36.44], [-1.4, 4.22, 36.41], [-1.4, 4.22, 33.47], [-1.39, 7.02, 33.46], [-4.26, 4.26, 30.73], [-1.43, 4.19, 30.43], [-1.4, 9.84, 39.26], [1.41, 4.22, 39.42], [1.41, 4.22, 36.44], [-1.4, 9.84, 36.41], [-1.41, 9.83, 33.48], [-1.4, 1.4, 33.55], [1.41, 4.21, 30.52], [-1.41, 9.83, 30.52], [-4.22, 7.03, 39.26], [-1.4, 1.41, 39.42], [-1.4, 1.4, 36.44], [-4.21, 7.03, 36.41], [-4.2, 7.04, 33.48], [1.4, 4.22, 33.46], [-1.35, 1.36, 30.73], [-4.21, 7.03, 30.52]], "largest_force_eV_per_A": 0.041}, "notes_on_the_results": {"warnings": ["Cu₃NbSe₄'s bare levels, and so the dipole, are those of its partly filled plane, and may be far from a real surface's. So may the line-up, where the crystals hardly bond.", "TbAs has few states at its Fermi level, which its faces, strain or doping can therefore move, and it's calculated without spin–orbit coupling.", "Alone, the slab of Cu₃NbSe₄ has rearranged, moving an atom of Cu by 4.0 Å. Its bare levels are that slab's, and the work is measured against it.", "The method joins the film to the table's slab again only where under 0.5 J/m² of work is left, so this joined cell is the search's own, and may not be the lowest. A lower one would have a higher work, and could have another line-up and dipole.", "The comparison with measurements had each search's own bare slabs and joined cell, so it doesn't test a work that is found this way."]}, "run_times": ["structure search with the learned potential PET-MAD and D3 (96 atoms): 147 s on 16 vCPUs (AMD EPYC).", "r²SCAN+rVV10 potentials and edges of a bulk crystal in our DFT code (8 atoms): 6 s on 16 vCPUs (AMD EPYC).", "HSE06 band edges of a bulk crystal in our DFT code (8 atoms): 23 s on 16 vCPUs (AMD EPYC).", "r²SCAN+rVV10 relaxation of a slab in our DFT code, 3 runs (32 to 96 atoms): 19 to 348 s each on 16 vCPUs (AMD EPYC, Intel Xeon).", "r²SCAN+rVV10 single point of a slab in our DFT code (96 atoms): 675 s on 60 vCPUs (AMD EPYC).", "r²SCAN+rVV10 single point of a slab in our DFT code, 2 runs (32 to 64 atoms): 109 to 343 s each on 16 vCPUs (Intel Xeon).", "r²SCAN+rVV10 single point of the table's slab in our DFT code (64 atoms): 332 s on 16 vCPUs (Intel Xeon).", "HSE06 band edges of Cu₃NbSe₄, at listed points and over the zone, in our DFT code (8 atoms): 19 s on 16 vCPUs (AMD EPYC)."]}